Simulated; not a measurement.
{"property": "local vibrational modes of a defect", "host": "β-Ga₂O₃", "formula": "Ga2O3", "defect": "Be on a site of Ga paired with S on a site of O", "symbol": "Be_Ga–S_O", "charge": "-1", "space_group_of_the_host": "C2/m", "series": ["Local modes of Be on a site of Ga paired with another defect, in β-Ga₂O₃", "Local modes of Be_Ga–S_O in β-Ga₂O₃, by charge", "Local modes of Be_Ga–S_O(-1) across hosts"], "method": "Every value is calculated by DFT, and not measured, in the plane-wave PAW program VASP 6.6.1, and is in the meta-GGA r²SCAN unless it's under another method's name. The cell has 80 sites, on the lattice of r²SCAN in our DFT code, with one mean-value k-point, a cutoff of 500 eV and the PAW files Be, Ga_d_GW, O_GW_new and S_GW. Its charge has a uniform background, and its forces no correction for that. Each run began with a rough one in PBEsol, from neutral atoms, whose mismatch in charge can set off a BRMIX warning there. The form and spin that it starts from were the lowest at this charge in HSE06, in a search of many sites, shapes and spins in our DFT code, on an earlier build, in which this charge is stable for some Fermi levels. That leaves out states whose carrier spreads into the host's bands. Such a search misses a lower form in about 4% of cases. r²SCAN relaxed that start, and moved the light atom (Be#1) by ±0.02 Å along three axes. The other force constants began as the perfect supercell's in r²SCAN, with guessed springs for new bonds. Those that a local mode needs were then calculated, by further moves along it, until at least 95% of it lay along calculated moves. That analysis is by our own code. To compare methods, the screened hybrid HSE06 and the GGAs PBEsol and RPBE were each set to relax the defect in that cell, and to move one light atom there along its stiffest axis. All keep that one lattice. Each method's own would change its values. There is no dispersion term, spin–orbit coupling, temperature or zero-point expansion of the lattice.", "lab_check": "For modes of heavier atoms, r²SCAN passed a check against 45 measured lines in semiconductors, with none in an oxide. It found no mode for one. Its harmonic values of the rest were 2.0% off on average and 9% at worst, and its changes between defects in one host were 8% off, with the right sign in 269 of the 270 that were over 3%. HSE06 was about 2% off, and PBEsol and RPBE 3 to 4% too low. Over both H and heavier atoms, 45 isotope shifts were 4.6% off. Most of the measured lines were read in abstracts, reviews and tables, and no mode in a gap of the host's bands was among them.", "known_error": "In 95 defects in oxides, nitrides and other crystals with wide gaps, a cell of about twice this size changed local modes by 0.5% on average and 2.6% at most, but for one that relaxed otherwise. A 2×2×2 k-mesh changed those of about 120 defects by 0.2% on average and 3% at most. Harder PAW files at 950 eV changed 115 defects' modes by 0.5% on average and 7% at most. Moving every atom changed three defects' by at most 0.2%. A mode near a band's edge can count as local in one cell and not in another, and one can be missed if it's weakly localised, above all in a gap, or if it lies mostly on a displaced neighbour. Under 1,000 cm⁻¹ HSE06's values, which come from its forces, are now and then rough. ", "definitions": "A local mode here lies outside the perfect crystal's phonon bands (over 1% above their top, or in a gap and 2.5% clear of them), and has at least 30% of its kinetic energy on the light atoms and their neighbours. The defect's other atoms may have modes of their own, which are given apart, and only where they were calculated and lie over 2% above the bands. The point group is that of the atoms within about 3 Å of the defect, to 0.05 Å. Modes that it makes degenerate are given as one, at their mean, since the cell's shape and its k-points can split them, and can lower the point group too. Wavenumbers are harmonic unless they're called anharmonic, and are for each element's commonest isotope. Whether a mode shows in infrared absorption or Raman scattering isn't calculated. A light atom's force constants and own wavenumbers are with every other atom held, along its three principal axes, and aren't lines of a spectrum. Its quartiles are those of the wavenumbers among which its kinetic energy along that axis is shared once all atoms move. Inside the host's bands these are rough, since they rest mostly on the perfect crystal's force constants, and are no sharp lines. A small v is a vacancy.", "structure_in_r²SCAN": {"shape": "One Be lies 0.37 Å from a 4-fold site of Ga, with 3 O at 1.62 to 1.68 Å and 1 S at 2.13 Å. One S lies 0.42 Å from a 3-fold site of O, with 1 Be at 2.13 Å, 2 Ga at 2.26 Å and 3 O at 2.85 to 2.92 Å. Those two atoms are 2.13 Å apart.", "point_group": "Cs", "atoms_Å": {"Be#1": "0.000 0.000 0.000", "O#2": "0.853 -1.376 0.015", "O#3": "0.852 1.377 0.011", "O#4": "-1.360 0.004 0.990", "S#5": "-0.925 -0.006 -1.922"}, "largest_force_left_eV/Å": 0.008}, "electrons_in_r²SCAN": {"net_spin_μB": 0, "least_gap_within_one_spin_at_the_k_point_eV": 3.33, "energies_of_other_net_spins_above_it_unrelaxed_eV": {"2 μB": 3.55}}, "top_of_the_host's_phonon_bands_in_r²SCAN": "809 cm⁻¹, from the force constants of a perfect cell of 170 sites. Those lack the long-range field of the longest longitudinal optical waves, which may lie higher, or in a gap. Without that field a gap among the optical bands can also close, and a mode in it then isn't listed.", "local_modes": "In r²SCAN none was found about Be#1, whose motion is shared among the host's own modes, or only weakly localised.", "light_atoms_in_r²SCAN": [{"atom": "Be#1", "neighbours_Å": {"O#2": 1.619, "O#3": 1.619, "O#4": 1.683, "S#5": 2.133}, "principal_axes": [{"axis": "0.00 1.00 0.00", "force_constant_eV/Å²": 16.6, "own_wavenumber_cm⁻¹": 707, "quartiles_cm⁻¹": [550, 790, 810]}, {"axis": "1.00 0.00 0.03", "force_constant_eV/Å²": 12.8, "own_wavenumber_cm⁻¹": 621, "quartiles_cm⁻¹": [470, 660, 720]}, {"axis": "0.03 0.00 -1.00", "force_constant_eV/Å²": 9.35, "own_wavenumber_cm⁻¹": 531, "quartiles_cm⁻¹": [500, 550, 570]}]}], "own_wavenumber_of_Be#1_along_its_stiffest_axis": {"by_method_cm⁻¹": {"r²SCAN": 707, "HSE06": 719, "PBEsol": 716, "RPBE": 731}, "methods'_range_as_%_of_their_mean": 3.3}, "bonds_by_method_Å": {"mean from Be#1 to O#2, O#3 and O#4": {"r²SCAN": 1.64, "HSE06": 1.642, "PBEsol": 1.641, "RPBE": 1.632}}, "host_crystal": {"primitive_cell_Å": ["0.0000 3.0398 0.0000", "-1.3888 0.0000 5.6410", "6.1283 -1.5199 0.0022"], "supercell_matrices": {"80 sites": [[-1, 1, -1], [2, 0, -1], [-3, -1, -1]]}}, "run_times": ["r²SCAN relaxation, force constants and local modes, in VASP, in the small cell (80 atoms): 3,790 s on 16 vCPUs (AMD EPYC).", "HSE06 relaxation and displacements, in VASP, in the small cell (80 atoms): 1,496 s on 32 vCPUs (AMD EPYC).", "PBEsol relaxation and displacements, in VASP, in the small cell (80 atoms): 327 s on 16 vCPUs (AMD EPYC).", "RPBE relaxation and displacements, in VASP, in the small cell (80 atoms): 422 s on 16 vCPUs (AMD EPYC).", "r²SCAN single point at another spin, in VASP, in the small cell (80 atoms): 356 s on 16 vCPUs (Intel Xeon)."]}